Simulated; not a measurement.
{"title": "Diffusion of I through HfN, as an interstitial", "series": ["I in conducting nitrides, between the sites", "Light impurities in HfN, between the sites"], "method": "Plane-wave PAW DFT in VASP 6.6.1, in a neutral periodic cell of the ideal crystal, of fixed size, with no spin–orbit coupling. The supercells have no spin, though PBEsol tested the guest's main structures for a moment. The learned potentials PET-OMat-S 1.0 and PET-MAD-S 1.6 proposed structures and shaped the optimiser's steps, and give none of the values. r²SCAN relaxed them with quicker settings: a coarse 2×2×2 k-mesh, a smearing of 0.2 eV, a cutoff of 400 eV, and softer PAW datasets, some with fewer semicore shells. Those also gave the guest's force constants, by central differences with the host held still. Its final energies are single points at 500 eV, with the recommended or harder datasets, on a 6×6×6 mesh in the coarse mesh's density (Harris's energy), extrapolated from a smearing of 0.1 eV to none. For those each structure was given any symmetry that it had within 0.1 Å, and stretched to those datasets' lattice, which was relaxed at 800 eV. r²SCAN+rVV10, PBEsol and RPBE gave single points at those structures on the coarse mesh, stretched to each one's own lattice (for r²SCAN+rVV10 only to first order, by the pressure), and take r²SCAN's correction for the mesh and its force constants. Each relaxed its own gases and elements.", "search": "Between them the potentials found 21 forms and tried 243 paths. r²SCAN's runs on those that could matter numbered 31 for single points, 4 for relaxations and 2 for searches for saddles. Each new saddle that converged was followed down to its ends. Twenty random cases were searched again, harder and from another seed but with the same potentials. They gave no path that was over 0.02 eV (1%) lower. The guest may push out a host atom that stays near, but the crystal has no other defect. In a real film, grain boundaries are often much faster than the lattice.", "definitions": "A migration barrier is the highest saddle of the lowest path found on which the guest can travel without end in those directions, over its lowest form. Directions are on the conventional cell's three axes. The diffusivity is a lone interstitial's, from harmonic transition-state theory for each hop found, summed over the crystal's network of them. It counts only the guest's own vibrations, and leaves out the host's, tunnelling, recrossing, expansion, melting and changes of phase. The theory fails where a barrier is under a few kT, and an error of 0.1 eV is 0.75 decades at 400 °C. The activation energy and D₀ are those of the tangent to ln D against 1/kT. The permeability is the interstitials' steady flux times a film's thickness, with 1 bar of each named gas on one side and no guest on the other. It assumes a dilute solution, surfaces in equilibrium with the gases, and that no compound of the guest forms, so under a reactive gas it's only a coefficient, to be scaled down to the guest's real activity. A relaxation volume is the defect's swelling of the crystal at a fixed shape: the rise in the cell's pressure times its volume, over the bulk modulus for an even scaling of the perfect crystal. A free crystal's can differ much where the crystal is anisotropic or its atoms shift under pressure, and a small one even in sign. The strain energy is roughly what the even swelling would release, and hasn't been taken off.", "known_errors": "We found no sound measurement for this sort of guest and host, so these values are unchecked. In tests, a still finer mesh moved barriers by up to 0.04 eV (3%) in eight cases, harder datasets at 600 eV by up to 0.01 eV (1%) in six, and a self-consistent density by as much in five. The fine mesh's own correction can be 0.2 eV (about 10%), so the path that the coarse one chose may not be quite the lowest. The cell's size wasn't tested. Relaxation volumes come from the coarse mesh, and were up to 12% off for five interstitials, and probably about 20% for copper's vacancy, though one doubtful test gave 50%. A hop that seemed to lie well under the highest had only one single point, which can miss its top.", "doubts": ["Some of these results are doubtful; see the notes after them."], "host": {"name": "HfN", "structure": "rock salt", "space_group": "Fm-3m (225)", "r²SCAN lattice constants, Å": [4.522, 4.522, 4.522], "r²SCAN bulk modulus, under a uniform stretch with no relaxation, GPa": 291, "supercell": "128 sites, about 13 Å or more from their images", "formation energy, eV per atom": {"r²SCAN": -1.92, "r²SCAN+rVV10": -2.01, "PBEsol": -1.9, "RPBE": -1.49}, "r²SCAN mean Bader charges, e": {"Hf": 1.97, "N": -1.97}}, "traps": "In r²SCAN, the Hf vacancy binds this guest by 7.00 eV. In r²SCAN, the N vacancy binds this guest by 5.78 eV. With vacancies in equilibrium, r²SCAN has at most about 10^-41 of the guests as interstitials at 400 °C. So a measured diffusivity would be that much lower, unless the guest moves faster with vacancies, which wasn't calculated. Such traps lower the effective diffusivity, but not the steady permeation by interstitials.", "values": {"migration barrier in all three dimensions, eV": {"static": {"r²SCAN": 3.53, "r²SCAN+rVV10": 3.57, "PBEsol": 3.48, "RPBE": 3.23}, "with zero-point energies": {"r²SCAN": 3.51, "r²SCAN+rVV10": 3.56, "PBEsol": 3.46, "RPBE": 3.21}}, "agreement": "r²SCAN, r²SCAN+rVV10, PBEsol and RPBE put the lowest static barrier from 3.23 to 3.57 eV, a spread of 10% of r²SCAN's value.", "diffusivity": {"log₁₀ D, with D in m²/s": {"100 °C": {"r²SCAN": -54.8, "r²SCAN+rVV10": -55.4, "PBEsol": -54.1, "RPBE": -50.5}, "400 °C": {"r²SCAN": -33.5, "r²SCAN+rVV10": -33.9, "PBEsol": -33.1, "RPBE": -31.0}, "800 °C": {"r²SCAN": -23.7, "r²SCAN+rVV10": -23.9, "PBEsol": -23.3, "RPBE": -22.0}}, "activation energy at 400 °C, eV": {"r²SCAN": 3.53, "r²SCAN+rVV10": 3.58, "PBEsol": 3.49, "RPBE": 3.24}, "log₁₀ D₀ at 400 °C, with D₀ in m²/s": {"r²SCAN": -7.1, "r²SCAN+rVV10": -7.1, "PBEsol": -6.9, "RPBE": -6.8}}, "log₁₀ of the permeability, in atoms m⁻¹ s⁻¹": {"under I₂": {"100 °C": {"r²SCAN": -223.1, "r²SCAN+rVV10": -223.1, "PBEsol": -219.0, "RPBE": -211.3}, "400 °C": {"r²SCAN": -115.9, "r²SCAN+rVV10": -115.9, "PBEsol": -113.6, "RPBE": -109.2}, "800 °C": {"r²SCAN": -66.1, "r²SCAN+rVV10": -66.1, "PBEsol": -64.6, "RPBE": -61.8}}, "under HI and H₂": {"100 °C": {"r²SCAN": -224.8, "r²SCAN+rVV10": -224.7, "PBEsol": -220.8, "RPBE": -212.5}, "400 °C": {"r²SCAN": -117.1, "r²SCAN+rVV10": -117.0, "PBEsol": -114.8, "RPBE": -110.1}, "800 °C": {"r²SCAN": -67.0, "r²SCAN+rVV10": -66.9, "PBEsol": -65.5, "RPBE": -62.5}}}}, "the lowest form, in r²SCAN": {"form": "The guest is on a site of N, 0.12 Å from its centre. An atom of N (3.6 Å from the guest) lies off the sites, or shares one.", "guest's nearest atoms' distances, Å": {"Hf": [2.59, 2.59, 2.59, 2.62, 2.62, 2.63], "N": [3.11, 3.17, 3.17, 3.21, 3.21, 3.23, 3.23, 3.27, 3.27, 3.3, 3.3, 3.32]}, "guest's Bader charge, e": -0.82, "guest's Bader volume, Å³": 21.8, "quanta of the guest's vibrations, meV": [28, 29, 30], "relaxation volume, Å³": 37.9, "strain energy of the fixed cell, eV": 0.89, "atoms around the guest (x y z from it, Å)": "Hf 0.24 0.24 2.56; Hf -2.58 0.11 -0.14; Hf 0.11 -2.58 -0.14; Hf 0.10 2.62 -0.04; Hf 2.62 0.10 -0.04; Hf 0.11 0.11 -2.62; N -2.20 -2.20 -0.06; N -2.45 0.25 1.98; N 0.25 -2.45 1.98; N 0.06 -2.17 -2.36; N -2.17 0.06 -2.36; N 2.36 -2.22 -0.08; N -2.22 2.36 -0.08; N 0.08 2.39 2.23; N 2.39 0.08 2.23; N 2.35 0.06 -2.32; N 0.06 2.35 -2.32; N 2.35 2.35 -0.07"}, "the highest saddle for travel in all three dimensions, in r²SCAN": {"on a hop in which": "an atom of N moves 1.57 Å and the guest moves 1.52 Å", "form": "The guest lies 1.25 Å from the nearest site, which is one of Hf. Sites with no atom of their own within 0.7 Å: Hf (1.2 Å from the guest), N (1.5 Å from the guest). An atom of N (2.3 Å from the guest) lies off the sites, or shares one. An atom of Hf (2.4 Å from the guest) lies off the sites, or shares one.", "guest's nearest atoms' distances, Å": {"N": [2.31, 2.45, 2.45, 2.84], "Hf": [2.4, 2.55, 2.55, 2.68]}, "guest's Bader charge, e": -0.37, "guest's Bader volume, Å³": 19.4, "quanta of the guest's vibrations across the path, meV": [28, 34], "relaxation volume, Å³": 40.8, "strain energy of the fixed cell, eV": 1.03, "atoms around the guest (x y z from it, Å)": "N -0.99 0.99 1.84; Hf -1.19 1.19 -1.71; N -0.64 -2.11 -1.09; N 2.11 0.64 -1.09; Hf -0.61 -2.03 1.41; Hf 2.03 0.61 1.41; Hf 1.76 -1.76 -1.01; N 1.78 -1.78 1.30; Hf -2.87 0.56 1.20; Hf -0.56 2.87 1.20; N -3.05 0.57 -1.05; N -0.57 3.05 -1.05; Hf -2.77 -1.71 -1.01; Hf 1.71 2.77 -1.01"}, "path": {"about": "These hops can be repeated without end, with any steps between forms that differ by under 0.35 Å, which are taken to have no barrier and aren't listed. Energies here are r²SCAN's with the quicker settings, which can be 0.1 eV or more off, over form A, which is the lowest. A form with no energy wasn't fully relaxed in DFT, and its shape may be a learned potential's. A is in none of these hops, so the barrier includes their forms' height over it, and reaching them from A may cost more.", "forms": {"A": {"energy, eV": 0.0, "form": "The guest is on a site of N, 0.12 Å from its centre. An atom of N (3.6 Å from the guest) lies off the sites, or shares one.", "guest's nearest atoms' distances, Å": {"Hf": [2.59, 2.59, 2.59, 2.62, 2.62, 2.63], "N": [3.11, 3.17, 3.17, 3.21, 3.21, 3.23, 3.23, 3.27, 3.27, 3.3, 3.3, 3.32]}}, "B": {"energy, eV": null, "form": "The guest is on a site of N, 0.22 Å from its centre. An atom of N (3.2 Å from the guest) lies off the sites, or shares one.", "guest's nearest atoms' distances, Å": {"Hf": [2.59, 2.6, 2.6, 2.65, 2.65, 2.68], "N": [3.06, 3.16, 3.16, 3.22, 3.23, 3.23, 3.26, 3.26, 3.28, 3.28, 3.35]}}, "C": {"energy, eV": null, "form": "The guest is on a site of N, 0.04 Å from its centre. Site with no atom of its own within 0.7 Å: N (3.2 Å from the guest). An atom of N (2.4 Å from the guest) lies off the sites, or shares one. An atom of N (3.9 Å from the guest) lies off the sites, or shares one.", "guest's nearest atoms' distances, Å": {"N": [2.45, 3.18, 3.18, 3.18], "Hf": [2.59, 2.59, 2.59, 2.59, 2.64, 2.64]}}, "D": {"energy, eV": 0.54, "form": "The guest is on a site of N, 0.36 Å from its centre. An atom of N (2.4 Å from the guest) lies off the sites, or shares one.", "guest's nearest atoms' distances, Å": {"N": [2.37, 2.95, 2.95, 2.95], "Hf": [2.5, 2.5, 2.5, 2.69, 2.69, 2.69]}}, "E": {"energy, eV": null, "form": "The guest lies 1.17 Å from the nearest site, which is one of Hf. Site with no atom of its own within 0.7 Å: Hf (1.2 Å from the guest). An atom of Hf (2.4 Å from the guest) lies off the sites, or shares one.", "guest's nearest atoms' distances, Å": {"N": [2.32, 2.33, 2.34, 2.82], "Hf": [2.4, 2.58, 2.58, 2.59]}}}, "hops": [{"from": "B", "to": "C", "top, eV": null, "note": "No saddle was shown to join these forms. The path is a learned potential's or a straight one, which DFT checked only by single points."}, {"from": "C", "to": "D", "top, eV": null, "note": "No saddle was shown to join these forms. The path is a learned potential's or a straight one, which DFT checked only by single points."}, {"from": "D", "to": "E", "in which": "an atom of N moves 1.57 Å and the guest moves 1.52 Å", "top, eV": 3.62}, {"from": "E", "to": "D", "in which": "an atom of N moves 1.57 Å and the guest moves 1.52 Å", "top, eV": 3.62}, {"from": "D", "to": "C", "top, eV": null, "note": "No saddle was shown to join these forms. The path is a learned potential's or a straight one, which DFT checked only by single points."}, {"from": "C", "to": "B", "top, eV": null, "note": "No saddle was shown to join these forms. The path is a learned potential's or a straight one, which DFT checked only by single points."}]}, "notes_on_the_results": {"doubts": ["In the lowest interstitial at least one of the host's atoms has left its own site, which may take a high barrier. The values assume that such an atom stays near, though it may go off altogether and leave the guest with a vacancy.", "The fixed cell holds 0.89 eV of strain with the lowest interstitial, and in a larger one its energy would probably be lower by half of that or more.", "The fixed cell holds 1.03 eV of strain with the highest saddle, and in a larger one its energy would probably be lower by half of that or more.", "So high a barrier has many rival paths, and may be too high."]}, "run_times": ["a perfect crystal, relaxed in r²SCAN in VASP, 3 runs (2 atoms): 105 to 262 s each on 32 vCPUs (AMD EPYC, Intel Xeon).", "a perfect crystal, relaxed in PBEsol in VASP, 2 runs (2 atoms): 87 to 167 s each on 32 vCPUs (AMD EPYC).", "a perfect crystal, relaxed in RPBE in VASP, 2 runs (2 atoms): 69 to 115 s each on 32 vCPUs (AMD EPYC).", "a perfect crystal, relaxed in r²SCAN+rVV10 in VASP, 2 runs (2 atoms): 176 to 200 s each on 32 vCPUs (AMD EPYC).", "a reference gas, relaxed in r²SCAN in VASP, with its vibrations, 4 runs (2 atoms): 191 to 381 s each on 16 vCPUs (AMD EPYC, Intel Xeon).", "a reference gas, relaxed in PBEsol in VASP, with its vibrations, 4 runs (2 atoms): 65 to 195 s each on 16 vCPUs (AMD EPYC).", "a reference gas, relaxed in RPBE in VASP, with its vibrations, 4 runs (2 atoms): 65 to 185 s each on 16 vCPUs (AMD EPYC).", "a reference gas, relaxed in r²SCAN+rVV10 in VASP, with its vibrations, 4 runs (2 atoms): 435 to 1,448 s each on 16 vCPUs (AMD EPYC, Intel Xeon).", "single points in r²SCAN and r²SCAN+rVV10 in VASP, with Bader charges by critic2, and r²SCAN's levels on the fine mesh, 4 runs (128 to 129 atoms): 4,753 to 11,278 s each on 32 vCPUs (AMD EPYC, Intel Xeon).", "a PBEsol single point in VASP, on the coarse mesh, 4 runs (128 to 129 atoms): 994 to 2,064 s each on 16 vCPUs (AMD EPYC, Intel Xeon).", "a RPBE single point in VASP, on the coarse mesh, 4 runs (128 to 129 atoms): 1,182 to 1,927 s each on 16 vCPUs (AMD EPYC, Intel Xeon).", "a search for forms and paths with the learned potential PET-OMat-S 1.0, which only proposes structures (129 atoms): 2,696 s on 8 vCPUs (AMD EPYC).", "a search for forms and paths with the learned potential PET-MAD-S 1.6, which only proposes structures (129 atoms): 4,631 s on 8 vCPUs (Intel Xeon).", "the choice of the next runs, with any further paths from the learned potential PET-OMat-S 1.0, 6 runs: 3 to 9 s each on 4 vCPUs (AMD EPYC).", "a r²SCAN single point in VASP, to screen a proposed structure, 31 runs (129 atoms): 849 to 2,748 s each on 16 vCPUs (AMD EPYC, Intel Xeon).", "a r²SCAN relaxation in VASP, with the guest's force constants, 4 runs (129 atoms): 1,826 to 5,664 s each on 32 vCPUs (AMD EPYC).", "a r²SCAN search for a saddle in VASP, with the guest's force constants and a descent to its ends, 2 runs (129 atoms): 7,216 to 11,305 s each on 32 vCPUs (AMD EPYC).", "PBEsol single points in VASP, with and without spin, 2 runs (129 atoms): 2,089 to 2,206 s each on 16 vCPUs (AMD EPYC)."]}